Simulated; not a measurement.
{"property": "nucleation of a metal on a surface: a small cluster, flat against heaped", "metal": "Sn", "atoms": 3, "substrate": "bare RuO₂(110)", "series": ["Sn clusters on bare RuO₂(110), by the number of atoms", "Clusters of 3 atoms on bare RuO₂(110), by the metal", "Clusters of 3 Sn atoms, by the substrate"], "slab": "The slab was cut from the bulk crystal, with 3 trilayers. The lowest is held at the bulk's places. Its cell has 108 atoms. This slab's lowest state is magnetic in r²SCAN+rVV10, and more weakly so in RPBE, which wasn't checked against a measurement.", "method": "Plane-wave PAW DFT, with a dipole correction, a 3×3 k-mesh and 0.15 eV of Gaussian smearing, from which the energies are extrapolated to none. PBEsol (cutoff 510 eV) chose the structures. r²SCAN+rVV10 (570 eV) and RPBE (510 eV) relaxed those again wherever they give a value, with no wider search. All are on r²SCAN+rVV10's lattice. In the DFT code each final energy had a search for lower electronic states with collinear spins, which doesn't try every magnetic order. There is no spin–orbit, zero-point or thermal term, and no vibrations were calculated. The free atom is in each method's lowest state, which needn't be the real atom's.", "search": "The learned potentials PET-MAD-S v1.6.0 and PET-OMat-S v1.0.0 (with D3) and a third one relaxed 370 random, grown and altered starts, and any that split or came within 4.3 Å of its periodic image was dropped. PBEsol at 450 eV on a 2×2 k-mesh shifted off Γ began to relax 18 of their low structures, and went on with 8, of which 4 had the full settings. A potential also chose some of the relaxations' steps, but every structure here ends on DFT's own forces (at most 0.06 eV/Å, or 0.08 in the other relaxed methods).", "definitions": "A cluster is heaped if an atom sits on top of others, or stands over 1.2 Å above one and clearly further from the slab, so an upright one counts. Any other is called flat, and can be tilted, puckered or even three-dimensional. Either may be a saddle. One under which a bond of the slab has parted counts apart, as reacted. Reactions, alloying and defects weren't searched for. But for their difference, the energies are of the lower of flat and heaped, and a positive binding is a gain.", "known_errors": "This method missed our own marks against measurements. In r²SCAN+rVV10, dimers' binding on metals had a median error of 47% (0.09 eV; always guessing the measured median gives 34%), too strong in 6 of 14, with the right sign in 10 of 11 changes over 0.1 eV. Lone atoms' binding, nearly all on metals, had a median error of 26% (0.53 eV; always guessing the measured median gives 15%), too strong in 21 of 26, with the right sign in 48 of 62 changes over 0.1 eV. Whether the flat cluster of six is the lower gave the observed wetting in 50 of 59 pairs, and wrongly said 'wets' in 9 and 'does not wet' in 0, while guessing that metals alone are wetted gets 50. No nitride, silica or passivated face was among these. A search of twice the effort from another seed, on 25 random pairs of this sort, ended over 0.1 eV lower for 8 of 129 structures and as much higher for 1 (by at most 1.2 eV, or 11% of that one's binding against free atoms). It found 6 forms that the first hadn't, and missed 3. With a denser mesh (and a metal one layer thicker) or a wider sheet, the binding per atom of 12 clusters of four against free atoms moved by at most 0.09 eV (2%). Heaped less flat moved by at most 0.11 eV (10% of its mean size), but for one case whose new search missed the lowest heap, by 2.0 eV.", "doubts": ["Some of these results are doubtful; see the notes after them."], "energies_eV": {"heaped less flat, for the whole cluster (positive if flat is lower)": {"PBEsol": 1.89, "r²SCAN+rVV10": 2.23, "RPBE": 1.33}, "binding per atom, against lone adatoms": {"PBEsol": -0.04, "r²SCAN+rVV10": -0.25, "RPBE": -0.26}, "binding of the last atom, against a lone adatom": {"PBEsol": -0.16}, "binding per atom, against free atoms": {"PBEsol": 4.02, "r²SCAN+rVV10": 3.99, "RPBE": 3.03}}, "agreement_on_the_sign": {"heaped less flat, for the whole cluster (positive if flat is lower)": "all 3 methods agree", "binding per atom, against lone adatoms": "too close to tell, as a value is within 0.04 eV of zero"}, "structures_in_PBEsol": {"surface_cell_ang": [[11.25, 0.0], [-4.16, 10.45]], "flat": {"shape": "planar", "raised_atoms": 0, "distances_between_neighbours_ang": [3.26, 3.32], "each_atom's_nearest_in_the_slab_ang": ["O 2.14, O 2.18, O 2.36", "O 2.10, O 2.32", "O 2.08, O 2.29"], "heights_over_the_clean_slab's_highest_atom_but_H_ang": [1.17, 1.08, 1.0], "largest_move_of_a_slab_atom_but_H_ang": 0.23, "bader_charge_e": 2.85, "atoms'_Hirshfeld_moments_muB": [0.0, 0.0, 0.0], "moment_of_the_cell_muB": 2.4, "work_function_eV": 4.28, "binding_within_the_cluster_lifted_off_and_frozen_eV": 4.47, "binding_of_that_frozen_cluster_to_the_slab_eV": 7.6, "distance_to_its_periodic_image_ang": 7.6, "atoms_from_its_middle_ang": ["Sn 0.79 2.06 0.09", "Sn 0.94 -1.97 0.00", "Sn -1.73 -0.09 -0.08"], "nearest_slab_atoms_ang": ["O -3.31 -1.14 -0.94", "O -0.69 -2.91 -0.95", "O 2.66 2.27 -0.94", "O 0.22 3.92 -0.90", "O -1.01 -0.48 -2.23", "O 1.61 -2.25 -2.21", "O 0.37 1.57 -2.18", "Ru -1.65 1.47 -2.30", "Ru 1.50 3.21 -2.30", "Ru 0.98 -0.31 -2.28", "Ru -2.08 -2.13 -2.24", "Ru 0.50 -3.91 -2.25", "O 1.79 -4.72 -1.11", "O -3.60 1.29 -2.24"]}, "heaped": {"shape": "planar", "raised_atoms": 1, "distances_between_neighbours_ang": [2.81, 2.82, 2.82], "each_atom's_nearest_in_the_slab_ang": ["O 2.03", "O 2.03", "O 4.70"], "heights_over_the_clean_slab's_highest_atom_but_H_ang": [1.28, 1.28, 3.68], "largest_move_of_a_slab_atom_but_H_ang": 0.25, "bader_charge_e": 1.59, "atoms'_Hirshfeld_moments_muB": [0.0, 0.0, 0.0], "moment_of_the_cell_muB": 3.8, "work_function_eV": 4.39, "binding_within_the_cluster_lifted_off_and_frozen_eV": 6.17, "binding_of_that_frozen_cluster_to_the_slab_eV": 4.0, "distance_to_its_periodic_image_ang": 9.8, "atoms_from_its_middle_ang": ["Sn -0.92 -1.08 -0.80", "Sn 0.66 1.25 -0.80", "Sn 0.26 -0.18 1.60"], "nearest_slab_atoms_ang": ["O 1.51 2.78 -1.83", "O -2.02 -2.43 -1.83", "Ru -0.26 0.18 -3.14", "O 1.74 0.29 -3.20", "O 0.37 -1.73 -3.20", "O -0.88 2.07 -3.20", "O -2.25 0.06 -3.20", "Ru 2.81 1.93 -3.19", "Ru -0.75 -3.32 -3.19"]}}, "lone_adatom": {"binding_against_the_free_atom_eV": {"PBEsol": 4.06, "r²SCAN+rVV10": 4.24, "RPBE": 3.29}, "in_PBEsol": {"each_atom's_nearest_in_the_slab_ang": ["O 2.13, O 2.13, O 2.36"], "heights_over_the_clean_slab's_highest_atom_but_H_ang": [1.19], "largest_move_of_a_slab_atom_but_H_ang": 0.19, "bader_charge_e": 1.24, "atoms'_Hirshfeld_moments_muB": [0.0], "moment_of_the_cell_muB": 5.5, "work_function_eV": 4.67}}, "free_atom's_unpaired_electrons": {"PBEsol": 2.0, "r²SCAN+rVV10": 2.0, "RPBE": 2.0}, "clean_slab_in_PBEsol": {"work_function_eV": 5.39}, "other_runs": "Those of the lone adatom, the clean slab and the other references are in this pair's record of two atoms, and each smaller cluster's in its own.", "notes_on_the_results": {"doubts": ["The program questioned the state or energy of the free atom in PBEsol (fractionally_occupied_shell).", "The clean slab is magnetic in PBEsol, r²SCAN+rVV10 and RPBE, which may be an artefact, and the energies there include whatever of that magnetism the metal quenches."]}, "run_times": ["relaxations with a learned potential, and not DFT, 4 runs (111 atoms): 1 to 27 s each on one shared H100.", "search for a cluster's structures on the learned potential PET-MAD-S v1.6.0 (111 atoms): 1,118 s on 8 vCPUs (AMD EPYC).", "search for a cluster's structures on the learned potential PET-OMat-S v1.0.0 (111 atoms): 661 s on 8 vCPUs (AMD EPYC).", "PBEsol points of a first look at a cluster, in the DFT code, 5 runs (111 atoms): 15 to 21 s each on one H100.", "PBEsol points of a first look at a cluster (first steps chosen on PET-MAD-S v1.6.0, corrected to them), in the DFT code, 3 runs (111 atoms): 24 to 36 s each on one H100.", "PBEsol points of a first look at a cluster (first steps chosen on PET-OMat-S v1.0.0, corrected to them), in the DFT code, 10 runs (111 atoms): 21 to 34 s each on one H100.", "PBEsol points that relax a cluster (first steps chosen on PET-OMat-S v1.0.0, corrected to them), in the DFT code, 4 runs (111 atoms): 25 to 54 s each on one H100.", "PBEsol points that relax a cluster, in the DFT code, 3 runs (111 atoms): 21 to 24 s each on one H100.", "PBEsol points that relax a cluster, with the search for lower states (first steps chosen on PET-OMat-S v1.0.0, corrected to them), in the DFT code, 2 runs (111 atoms): 53 to 67 s each on one H100.", "PBEsol points that relax a cluster, with the search for lower states, in the DFT code, 2 runs (111 atoms): 58 to 61 s each on one H100.", "r²SCAN+rVV10 points that relax a cluster, with the search for lower states (first steps chosen on PET-OMat-S v1.0.0, corrected to them), in the DFT code (111 atoms): 67 s on one H100.", "RPBE points that relax a cluster, with the search for lower states (first steps chosen on PET-OMat-S v1.0.0, corrected to them), in the DFT code (111 atoms): 61 s on one H100.", "PBEsol single points of a cluster lifted off its slab, with the search for lower states, in the DFT code, 2 runs (3 atoms): 10 to 11 s each on one H100.", "r²SCAN+rVV10 points that relax a cluster, with the search for lower states, in the DFT code (111 atoms): 92 s on one H100.", "RPBE points that relax a cluster, with the search for lower states, in the DFT code (111 atoms): 82 s on one H100."]}